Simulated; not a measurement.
{"property": "segregation of a dopant, solute or vacancy to a planar fault", "host": "Si", "host_structure": "diamond-cubic", "fault": "coherent twin boundary on (1 1 1)", "guest": "In on a site of Si, neutral, with its carrier, as in a heavily doped crystal", "series": ["Guests on sites of Si at the coherent twin boundary on (1 1 1) in diamond-cubic Si"], "definition": "A segregation energy is that of the cell with the guest at a site, less that with it at the reference, 8.2 Å from the fault's middle. A negative one means that the fault binds the guest. The record is for this charge alone, which needn't be the stable one. The dopant's carrier stays in the cell, at 1.7×10²⁰ per cm³, so a shallow one stands for a heavily doped crystal, and not for a lone neutral dopant.", "method": "r²SCAN in VASP 6.6.1, with plane waves and PAW, in a fixed periodic cell of 288 sites, in which the faults lie 19 Å apart and the guest 13.3 Å from its images. The learned potential PET-MAD, which knows no charge, relaxed 24 starts, with the guest or its neighbours pushed off each site. r²SCAN relaxed every atom, from each ideal site, shaken and without symmetry. It took the PAW files Si and In_d, and our own optimiser moved the atoms. Any Bader charges are critic2's, on VASP's grid, and any moments are within the PAW spheres. The plane waves had a cutoff of 350 eV, with Gaussian smearing of 0.05 eV, and energies are taken to zero width. It was relaxed on 3×3×1 k-points, and its energy is on 5×5×1. Each final structure was run with and without spin, on the coarser mesh, unless it had closed shells and a gap of over 0.4 eV, and the lower state kept. HSE06 and PBEsol repeated the main sites as single points on r²SCAN's structures, at 350 and 350 eV. The structures were scaled by 0.999 for PBEsol, which brings the pure host to that functional's own volume. HSE06 began from r²SCAN's spin, at the one k-point (¼, ¼, ¼) and with a coarser grid for the orbitals, and its energies add r²SCAN's change from those to its own mesh and grid. There is no spin–orbit coupling, and no vibration or temperature. Neighbours are listed out to 2.87 Å, or to 1.22 times the nearest one's distance if that is more. The clean fault's and the perfect crystal's values are from smaller cells, with their own meshes and cutoffs.", "known_errors": "No segregation energy has been checked against a measurement. Wider or longer cells moved ten guests' energies by 0.003 eV (3%) on average, and at most by 0.019. A search with about three times the starts, and harder shakes, changed one of 32 cases drawn at random by over 0.01 eV: an interstitial H, by 0.08. None of those guests had a lone pair. Any checks and tests that are quoted were made in another program, our DFT code, on like cells. On 33 cases in semiconductors, the two programs' segregation energies differed on average by 0.005 eV (2%) in r²SCAN and 0.004 (2%) in HSE06, and at most by 0.04 of 1.5 eV.", "doubts": ["Some of these results are doubtful; see the notes after them."], "segregation_energy_on_the_site_nearest_the_fault's_middle_eV": {"r2SCAN": -0.108, "HSE06": -0.108, "PBEsol": -0.099}, "agreement": "The methods agree on the sign. They span 0.009, or 9% of their mean size.", "sites": [{"height_ang": -1.19, "segregation_energy_eV": {"r2SCAN": -0.108, "HSE06": -0.108, "PBEsol": -0.099}, "r2SCAN": {"without_the_guest": {"stacking": "hexagonal", "neighbours_ang": "3 Si at 2.356, 1 Si at 2.374"}, "neighbours_ang": "1 Si at 2.523, 3 Si at 2.528", "move_off_the_site_ang": 0.02, "bader_charge_e": 0.2, "segregation_on_the_coarser_mesh_eV": -0.1}}, {"height_ang": -1.97, "segregation_energy_eV": {"r2SCAN": -0.076, "HSE06": -0.077, "PBEsol": -0.068}, "r2SCAN": {"without_the_guest": {"stacking": "cubic", "neighbours_ang": "4 Si at 2.356"}, "neighbours_ang": "1 Si at 2.509, 3 Si at 2.533", "move_off_the_site_ang": 0.02, "bader_charge_e": 0.2, "segregation_on_the_coarser_mesh_eV": -0.07}}, {"height_ang": -4.33, "segregation_energy_eV": {"r2SCAN": -0.008}, "r2SCAN": {"without_the_guest": {"stacking": "cubic", "neighbours_ang": "4 Si at 2.355"}, "neighbours_ang": "1 Si at 2.509, 3 Si at 2.522", "move_off_the_site_ang": 0.01, "bader_charge_e": 0.2, "segregation_on_the_coarser_mesh_eV": -0.003}}, {"height_ang": -5.11, "segregation_energy_eV": {"r2SCAN": -0.008}, "r2SCAN": {"without_the_guest": {"stacking": "cubic", "neighbours_ang": "4 Si at 2.355"}, "neighbours_ang": "1 Si at 2.512, 3 Si at 2.523", "move_off_the_site_ang": 0.02, "bader_charge_e": 0.2, "segregation_on_the_coarser_mesh_eV": -0.006}}, {"height_ang": -7.47, "segregation_energy_eV": {"r2SCAN": 0.0}, "r2SCAN": {"without_the_guest": {"stacking": "cubic", "neighbours_ang": "4 Si at 2.355"}, "neighbours_ang": "1 Si at 2.515, 3 Si at 2.524", "move_off_the_site_ang": 0.01, "bader_charge_e": 0.2, "segregation_on_the_coarser_mesh_eV": 0.0}}, {"height_ang": 8.25, "role": "the reference", "stands_at_eV": 0.0, "r2SCAN": {"without_the_guest": {"stacking": "cubic", "neighbours_ang": "4 Si at 2.355"}, "neighbours_ang": "1 Si at 2.515, 3 Si at 2.524", "move_off_the_site_ang": 0.01, "bader_charge_e": 0.2}}], "relaxation_volume_at_the_reference_from_the_cell's_pressure_r2SCAN_ang3": 11.4, "clean_fault_r2SCAN": {"energy_mJ_per_m2": 19.0, "expansion_along_the_normal_ang": 0.017, "volume_for_each_site_ang3": 20.14}, "perfect_crystal_r2SCAN": {"space_group": "Fd-3m (227)", "unstrained_cell_to_which_the_indices_refer": {"a_ang": 5.44, "b_ang": 5.44, "c_ang": 5.44, "alpha": 90.0, "beta": 90.0, "gamma": 90.0}, "bulk_modulus_at_fixed_shape_and_sites_GPa": 98, "unstrained_gap_on_its_own_denser_mesh_eV": 0.78}, "structures_r2SCAN": {"about": "The atoms are those nearest the guest, in Å from it, with z along the fault's normal.", "cell_ang": [[11.54, -6.663, 0.0], [0.0, 13.325, 0.0], [0.0, 0.0, 37.723]], "at_a_height_of_-1.19_ang": ["In 0.000 0.000 0.000", "Si 0.000 0.000 2.523", "Si 0.000 -2.373 -0.873", "Si -2.055 1.187 -0.873", "Si 2.055 1.187 -0.873", "Si 1.952 3.356 -0.024", "Si 3.882 0.013 -0.024", "Si -1.929 -3.368 -0.024", "Si 1.929 -3.368 -0.024", "Si -3.882 0.013 -0.024", "Si -1.953 3.356 -0.024", "Si 1.934 1.117 3.193", "Si -1.934 1.116 3.193", "Si 0.000 -2.233 3.193", "Si 1.953 1.128 -3.195", "Si 0.000 -2.254 -3.195", "Si -1.953 1.128 -3.195"], "at_the_reference": ["In 0.000 0.000 0.000", "Si 0.000 0.001 2.515", "Si 2.054 1.188 -0.860", "Si 0.000 -2.373 -0.860", "Si -2.055 1.187 -0.859", "Si 3.881 0.011 -0.017", "Si -1.932 -3.367 -0.016", "Si 1.932 -3.367 -0.016", "Si -3.882 0.011 -0.017", "Si 1.950 3.358 -0.017", "Si -1.951 3.357 -0.017", "Si -1.935 -1.117 3.178", "Si 1.935 -1.116 3.178", "Si 0.000 2.235 3.179", "Si 1.952 1.129 -3.185", "Si -0.001 -2.254 -3.185", "Si -1.954 1.128 -3.184"]}, "notes_on_the_results": {"doubts": ["In HSE06 a structure had a closed gap at its one k-point."]}, "run_times": ["r²SCAN relaxation of the perfect crystal, in VASP (2 atoms): 40 s on 16 vCPUs (AMD EPYC).", "r²SCAN relaxation of a fault, with single points of it and of the perfect crystal, in VASP (24 atoms): 175 s on 32 vCPUs (Intel Xeon).", "a search of a guest's sites and forms on the learned potential PET-MAD (288 atoms): 121 s on 16 vCPUs (AMD EPYC).", "r²SCAN runs of the wide cell without a guest, in VASP, 2 runs (288 atoms): 2,292 to 7,131 s each on 32 vCPUs (AMD EPYC).", "r²SCAN relaxation and single point of a guest at one site, in VASP, 6 runs (288 atoms): 13,908 to 22,621 s each on 32 vCPUs (AMD EPYC, Intel Xeon).", "HSE06 single points on r²SCAN's structures, in VASP, 3 runs (288 atoms): 3,405 to 4,583 s each on 32 vCPUs (AMD EPYC, Intel Xeon).", "PBEsol search for the perfect crystal's volume, in VASP (2 atoms): 10 s on 16 vCPUs (Intel Xeon).", "PBEsol single points on r²SCAN's structures, in VASP, 3 runs (288 atoms): 6,171 to 14,743 s each on 32 vCPUs (AMD EPYC)."]}